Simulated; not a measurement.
{"title": "Ordered monolayers of R–COOH (R = 11-aminoundecyl) on bare NiAl(110)", "method": "Plane-wave PAW DFT in VASP 6.6.1, at 0 K with no vibrations. rev-vdW-DF2 relaxed the structures, and r²SCAN+rVV10, optB88-vdW and BEEF-vdW are single points on those. The three vdW-DFs use VASP's recommended PAW datasets at 500 eV, and r²SCAN+rVV10 harder ones at 600 eV. The single points have real-space projectors, a dipole correction and on a metal a finer mesh of k-points than the relaxations. Smearing is Gaussian, of 0.15 eV on a metal and otherwise 0.03, and energies are extrapolated to none. At each density, rigid molecules with extended chains were packed from random starts, the learned potential PET-MAD-S with D3 relaxed and varied the best of those, and DFT relaxed the lowest few. The free molecule is the lowest of up to four conformers, with its chain extended.", "known_errors": "This kind of calculation missed our marks against measured monolayers, each of which was compared at its measured density, or else at the one with the lowest energy per molecule. For 33 layers the change of work function was off by 0.5 to 0.6 eV (69 to 87%, by the functional), mostly too negative, which is about as poor as guessing one value. Only 8 of those were measured from a clean face, and there rev-vdW-DF2 was off by 0.4 eV (56%). The tilts of 22 were off by 23° (109%), mostly too large. The thicknesses of 13 were off by 18%, and the densities of 18 by 19%, both mostly too small. The energies are unchecked. A second, harder search of 55 random layers found a packing over 0.1 eV lower for 3 of them, by up to 0.3 eV (16%). It moved their changes of work function, which depend strongly on the packing, by about 0.14 eV (12%) on average, and by up to 1.6 eV. Finer k-points moved 16 layers' energies by at most 0.02 eV (0.3% on average). The layer is a perfect crystal with at most three molecules in its cell, on a flat face. So small a cell can space the heads unevenly, which overstates a layer's crowding. A real layer has disordered chains, domains and pinholes, and may rebuild the face, as thiolates do on Cu, Ag and Au by binding adatoms. The search started from the stated form of the head, with acidic protons free to move, so another form may be lower. No barrier to forming the layer, or to its falling apart, was calculated. The energies leave out the entropy that a gas loses on binding, and any solvent, so they don't by themselves say which density forms. ", "face": {"name": "bare NiAl(110)", "made": "The slab was cut from the bulk crystal, with 4 atomic layers. The lowest 2 are held at the bulk's places. It keeps the lattice constants of r²SCAN+rVV10, and was relaxed again in each layer's own cell."}, "molecule": {"formula": "C₁₂H₂₅NO₂", "smiles": "OC(=O)CCCCCCCCCCCN", "R": "11-aminoundecyl"}, "equation": "R–COOH → RCOO* + ½ H₂", "notation": "* marks what is on the face, and a negative energy is downhill from the clean face and the gas. A tilt is from the face's normal, and the thickness runs from the clean face's highest atom to each molecule's highest, both other than H, and is averaged over the cell's molecules. The change of work function is that of the vacuum level over the face, against that under the slab.", "layers": [{"molecules_per_nm²": 4.33, "area_per_molecule_Å²": 23.1, "molecules_in_the_cell": 1, "k_points": "7×10", "energy_of_the_equation_per_molecule_eV": {"rev-vdW-DF2": -2.51, "r²SCAN+rVV10": -2.52, "optB88-vdW": -3.06, "BEEF-vdW": -2.17}, "energy_per_area_in_rev-vdW-DF2_eV_per_nm²": -10.9, "change_of_work_function_eV": {"rev-vdW-DF2": -2.6, "r²SCAN+rVV10": -2.76, "optB88-vdW": -2.56, "BEEF-vdW": -2.48}, "work_function_of_the_clean_slab_eV": {"rev-vdW-DF2": 4.9, "r²SCAN+rVV10": 4.86, "optB88-vdW": 4.89, "BEEF-vdW": 4.9}, "tilt_of_each_tail_degrees": [41], "thickness_Å": 14.0, "gauche_bonds_within_the_cell's_tails": 0, "each_molecule's_bonds_to_the_face_Å": ["O–Al 1.90, O–Al 1.91"], "packings_relaxed_with_the_potential": 80, "DFT's_other_packings_above_it_eV_per_molecule": [0.02, 0.03]}, {"molecules_per_nm²": 3.46, "area_per_molecule_Å²": 28.9, "molecules_in_the_cell": 2, "k_points": "5×6", "energy_of_the_equation_per_molecule_eV": {"rev-vdW-DF2": -2.39, "r²SCAN+rVV10": -2.37, "optB88-vdW": -2.91, "BEEF-vdW": -2.19}, "energy_per_area_in_rev-vdW-DF2_eV_per_nm²": -8.3, "change_of_work_function_eV": {"rev-vdW-DF2": -2.29, "r²SCAN+rVV10": -2.44, "optB88-vdW": -2.27, "BEEF-vdW": -2.19}, "work_function_of_the_clean_slab_eV": {"rev-vdW-DF2": 4.89, "r²SCAN+rVV10": 4.86, "optB88-vdW": 4.88, "BEEF-vdW": 4.89}, "tilt_of_each_tail_degrees": [51, 50], "thickness_Å": 12.3, "gauche_bonds_within_the_cell's_tails": 0, "each_molecule's_bonds_to_the_face_Å": ["O–Al 1.87, O–Al 1.94", "O–Al 1.90, O–Al 1.91"], "packings_relaxed_with_the_potential": 80, "DFT's_other_packings_above_it_eV_per_molecule": [0.18]}], "between_the_densities": {"molecules_per_nm²_with_the_lowest_energy_per_molecule": {"rev-vdW-DF2": 4.33, "r²SCAN+rVV10": 4.33, "optB88-vdW": 4.33, "BEEF-vdW": 3.46}, "one_density_is_within_0.05_eV_of_the_lowest_in_every_method": true, "energy_of_each_added_molecule_eV": {"from 3.46 to 4.33 per nm²": {"rev-vdW-DF2": -3.0, "r²SCAN+rVV10": -3.1, "optB88-vdW": -3.6, "BEEF-vdW": -2.1}}, "note": "An added molecule's energy is a small difference between two layers, which magnifies their errors several times."}, "structure_of_one_layer": {"molecules_per_nm²": 4.33, "cell_Å": [[5.715, 0.0, 0.0], [0.0, 4.041, 0.0], [0.0, 0.0, 42.0]], "atoms_Å": ["Ni 2.86 2.02 1.00 held", "Al 4.29 0.00 1.00 held", "Ni 2.86 0.00 3.02 held", "Al 4.29 2.02 3.02 held", "Ni 2.85 2.02 5.05", "Al 4.28 0.00 5.02", "Ni 2.84 0.00 6.91", "Al 4.27 2.03 7.33", "Ni 0.00 2.02 1.00 held", "Al 1.43 0.00 1.00 held", "Ni 0.00 0.00 3.02 held", "Al 1.43 2.02 3.02 held", "Ni 0.00 2.02 5.09", "Al 1.44 0.00 5.01", "Ni 0.01 -0.00 6.85", "Al 1.44 2.03 7.38", "O -1.14 1.93 9.20", "C -0.03 1.79 9.82", "O 1.12 1.91 9.26", "C -0.08 1.41 11.28", "C -1.46 0.94 11.75", "C -1.47 0.52 13.22", "C -2.86 0.10 13.70", "C -2.90 -0.38 15.15", "C -4.30 -0.75 15.63", "C -4.34 -1.26 17.08", "C -5.75 -1.62 17.55", "C -5.80 -2.12 19.00", "C -7.22 -2.47 19.45", "C -7.29 -2.97 20.89", "N -8.67 -3.38 21.22", "H 0.27 2.28 11.87", "H 0.69 0.63 11.43", "H -2.19 1.75 11.58", "H -1.80 0.11 11.11", "H -0.76 -0.32 13.37", "H -1.10 1.35 13.85", "H -3.56 0.95 13.58", "H -3.25 -0.71 13.04", "H -2.22 -1.24 15.27", "H -2.49 0.42 15.81", "H -4.71 -1.54 14.96", "H -4.97 0.12 15.53", "H -3.68 -2.14 17.18", "H -3.91 -0.48 17.75", "H -6.41 -0.73 17.45", "H -6.17 -2.39 16.88", "H -5.14 -3.00 19.10", "H -5.37 -1.34 19.66", "H -7.64 -3.25 18.78", "H -7.87 -1.58 19.35", "H -6.64 -3.85 21.01", "H -6.89 -2.18 21.56", "H -8.73 -3.67 22.20", "H -9.29 -2.57 21.11"]}, "run_times": ["rev-vdW-DF2 relaxation of a molecule in VASP, with the learned potential PET-MAD-S choosing the steps, 4 runs (40 atoms): 413 to 710 s each on 32 vCPUs (AMD EPYC).", "single points of a molecule in VASP, in rev-vdW-DF2, optB88-vdW, BEEF-vdW (40 atoms): 403 s on 32 vCPUs (AMD EPYC).", "single points of a molecule in VASP, in r²SCAN+rVV10 (40 atoms): 437 s on 32 vCPUs (AMD EPYC).", "rev-vdW-DF2 relaxation of a molecule in VASP, with the learned potential PET-MAD-S choosing the steps (2 atoms): 160 s on 8 vCPUs (AMD EPYC).", "single points of a molecule in VASP, in rev-vdW-DF2, optB88-vdW, BEEF-vdW (2 atoms): 206 s on 8 vCPUs (AMD EPYC).", "single points of a molecule in VASP, in r²SCAN+rVV10 (2 atoms): 183 s on 8 vCPUs (AMD EPYC).", "search over packings with the learned potential PET-MAD-S and D3 (55 atoms): 317 s on 16 vCPUs (AMD EPYC).", "rev-vdW-DF2 relaxation in VASP, with the learned potential PET-MAD-S choosing the steps, 6 runs (55 to 118 atoms): 2,062 to 7,948 s each on 32 vCPUs (AMD EPYC, Intel Xeon).", "rev-vdW-DF2 relaxation in VASP, with the learned potential PET-MAD-S choosing the steps, 6 runs (16 to 40 atoms): 409 to 2,353 s each on 16 vCPUs (AMD EPYC, Intel Xeon).", "single points in VASP, in rev-vdW-DF2, optB88-vdW, BEEF-vdW, 3 runs (55 to 118 atoms): 1,703 to 3,876 s each on 32 vCPUs (AMD EPYC, Intel Xeon).", "single points in VASP, in rev-vdW-DF2, optB88-vdW, BEEF-vdW, 3 runs (16 to 40 atoms): 1,307 to 3,992 s each on 16 vCPUs (AMD EPYC).", "single points in VASP, in r²SCAN+rVV10, 4 runs (16 to 118 atoms): 2,299 to 11,653 s each on 32 vCPUs (AMD EPYC, Intel Xeon).", "single points in VASP, in rev-vdW-DF2, with spin, 2 runs (55 to 118 atoms): 1,027 to 2,004 s each on 32 vCPUs (AMD EPYC).", "search over packings with the learned potential PET-MAD-S and D3 (118 atoms): 633 s on 32 vCPUs (AMD EPYC)."]}